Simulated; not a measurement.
{"formula": "Mg2(OH)3Cl", "space_group": "Pnma", "property": "Bader charges", "method": {"name": "r²SCAN, with Bader's analysis of the density", "program": "our DFT code", "known_error": "In our tests on over 100 crystals, our DFT code's and VASP's mean charges of an element differed by 0.01 e in the median, and by about 0.3 e at most, in perchlorates, where our DFT code's match a calculation with all the electrons."}, "notes": ["A Bader charge is not an oxidation state: in a salt it's usually smaller, and in an alloy it also counts how the atoms share the space.", "Our own script averages the atoms' charges, and gives any maximum of the density on a bond between two like atoms of a non-metal or metalloid to those atoms.", "The remaining notes are on the crystal's structure and ground state.", "The gap in r²SCAN is typically 20 to 30% too narrow, by our tests."], "values": {"mean_charges_e": {"Mg": 1.76, "O": -1.47, "H": 0.58, "Cl": -0.85}, "mean_basin_volumes_Å3": {"Mg": 4.9, "O": 17.0, "H": 2.6, "Cl": 29.9}}, "structure": {"cell": {"a": 6.229, "b": 6.881, "c": 9.184}, "sites": [["Mg", "4a", 0, 0, 0], ["Mg", "4c", 0.2027, 0.25, 0.2433], ["O", "4c", 0.1793, 0.25, 0.0182], ["O", "8d", 0.0498, 0.5561, 0.7833], ["H", "4c", 0.3161, 0.25, 0.9694], ["H", "8d", 0.066, 0.0553, 0.7208], ["Cl", "4c", 0.1864, 0.25, 0.5361]], "relaxed_in": "r²SCAN", "starting_structure": "a guess, made by putting other elements into another crystal's structure, and relaxing or resizing it with learned potentials"}, "ground_state": {"method": "r²SCAN", "program": "our DFT code", "energy_above_hull_meV_per_atom": 0, "magnetic_order": "none"}, "run_times": {"this_property": ["Our DFT code, r²SCAN single point with Bader charges (36 atoms, 96 k-points): 7 s on 16 vCPUs (AMD EPYC)."]}}